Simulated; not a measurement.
{"reaction": "Zn(CH3)2 + SiH2Cl2 → Zn(CH3)Cl + SiH2ClCH3", "what": "Exchange of ligands in the gas: CH3 on Zn changes places with Cl on the Si of SiH2Cl2.", "about": "One reaction of two uncharged molecules in the gas. The first is a precursor for atomic layer or chemical vapour deposition, a fragment of one or the product of its earlier exchanges, and the other a co-reactant, etchant, by-product or radical that it may meet. Such reactions run where doses overlap, and are only analogues of those on a surface. The reaction was listed by rule, so the same pair may react faster in another way, and its molecules may never have been made. Each is taken as a monomer, though some, such as BH3 and many of Al's, dimerise. Formulas show which atoms are joined, and no multiple bonds.", "method": {"program": "PySCF 2.15.1, in Gaussian basis sets with density fitting. Elements beyond Kr have scalar-relativistic core potentials, and lighter ones no relativity.", "search": "The learned potential OrbMol-v2 searched each molecule's shapes, conformers and spins. It sought the path from random guesses with the bonds half made, and by drawing the free molecules together, and followed each saddle down on both sides. Isomers of one complex are taken to interconvert freely.", "structures": "The lowest few forms of each molecule and the lowest path's saddles were relaxed in ωB97X-D3(BJ), in def2-TZVP with def2-SVP on C and H. So were that path's intermediates, and the reactants' complex and the deepest one where the potential binds them by over 34 kJ/mol, in one whole spin. That functional also gave the harmonic vibrations (by finite differences), the dipoles, the Mayer bond orders and the Hirshfeld charges, whose free atoms are spherical, spin-restricted Hartree–Fock ones.", "energies": "Single points on those structures in def2-TZVPD, with no counterpoise correction. ωB97M-V is the main method, and each molecule has the spin that is lowest in it. Open shells are unrestricted, and so is a singlet saddle, pair's complex or molecule with a partly filled d shell, where ωB97X-D3(BJ) finds that lower. Those states were tested for stability only in that functional, from which the others start. The d⁰ molecules of Cr, Ru and Os were tested too, unless a doubt says otherwise, but are taken as open shells only where all four functionals prefer that by 8 kJ/mol or more, since exact exchange favours it. Other singlet molecules are restricted and untested. r²SCAN has no exact exchange, and usually puts barriers too low. Spin–orbit coupling is left out, but for the levels of free O, OH and halogen atoms, which are from separate first-order PBE0 runs in our DFT code.", "CCSD(T)": "On restricted Hartree–Fock orbitals with a frozen core, in def2-TZVPP, plus MP2's change on going to def2-QZVPP. It isn't extrapolated to a complete basis. Transition metals' outer s and p shells, and the d shells of Ga to Br and In to I, are correlated in these valence bases with no counterpoise correction, which overbinds their saddles and complexes (by up to 26 kJ/mol, or 39%, in a few tests in MP2).", "thermal_terms": "Ideal gases at 1 bar, of rigid rotors with unscaled harmonic vibrations, each in one conformer. The entropy of modes under about 100 cm⁻¹ is damped by Grimme's formula. All the methods share these terms.", "rates": "Transition-state theory from the free reactants over each saddle, with Eckart's tunnelling. That is in series with their meeting, as hard spheres 5 Å across, and with the products' parting, by detailed balance with such a meeting (or for a single product, with its falling apart at kT/h). They're forward rates, in the limit of high pressure, with any complex in a steady state. An error of 10 kJ/mol changes one eightfold at 300 °C. The shared entropies' error can be tenfold too, and isn't in the spread."}, "known_errors": ["Against measurements on small molecules, ωB97M-V missed three of our five marks. Its reaction enthalpies are off by 7 kJ/mol on average (8%) in 27 cases with no transition metal, which passed, and by 20 (24%) in 14 with one, which missed. Its 16 rates of abstraction are off threefold on average, which passed. Its 12 other rates are off twentyfold, and their changes between like cases by 106%, which missed. The worst are its only two of transition metals: Ti(NMe2)4 with NH3 is ten million times too slow, for no known reason, and Fe(CO)4 with H2, which changes spin, 20,000 times too fast. Its 20 activation energies are off by 7 kJ/mol (42%), which missed. In that order CCSD(T), which lacks that Ti case, is off by 6%, 16%, elevenfold, eightfold and 21%. Four more cases have no calculated rate. Nearly all the rates are of silanes and germanes, and none is of Mo, W, Ru, Rh or Ir, nor of an exchange between centres, a silylation, an addition to an oxo or a transfer of O.", "In 47 random cases with a rate, most of them small, a separate search from other random starts gave one over ten times higher in 1 (2%), by 300,000 times, and over ten times lower in 2.", "DFT refines only the potential's lowest saddle for a stage, unless that fails. "], "molecules": {"Zn(CH3)2": {"spin": "singlet", "reacting_bonds": ["Zn–C 1.94 Å, order 1.01"], "charges_e": ["Zn +0.48"], "dipole_D": 0.0, "symmetry_number": 6}, "SiH2Cl2": {"spin": "singlet", "reacting_bonds": ["Si–Cl 2.04 Å, order 1.18"], "charges_e": ["Si +0.35"], "dipole_D": 1.23, "symmetry_number": 2}, "Zn(CH3)Cl": {"spin": "singlet", "reacting_bonds": ["Zn–Cl 2.11 Å, order 1.02"], "charges_e": ["Zn +0.51"], "dipole_D": 2.49, "symmetry_number": 3}, "SiH2ClCH3": {"spin": "singlet", "reacting_bonds": ["Si–C 1.86 Å, order 1.13"], "charges_e": ["Si +0.35"], "dipole_D": 1.95, "symmetry_number": 1}}, "reaction_enthalpy_at_298_K_kJ_mol": {"ωB97M-V": -69.8, "PW6B95-D3(BJ)": -71.2, "PBE0-D3(BJ)": -71.6, "r²SCAN-D4": -70.1, "CCSD(T)": -68.1, "range": "3.5 kJ/mol, 5% of their mean size", "signs": "agree"}, "of_which_zero_point_kJ_mol": 3.4, "reaction_entropy_at_298_K_J_mol_K": -2.5, "ωB97M-V_reaction_free_energy_at_1_bar_kJ_mol": {"100 °C": -69.1, "200 °C": -69.2, "300 °C": -69.3, "400 °C": -69.4}, "paths": [{"whole_spin": "singlet", "tries": 192, "path": "The lowest found. A lower one may exist.", "stages": [{"saddle_between": "the reactants' complex and the products' complex, by descents in DFT", "imaginary_mode_cm-1": "206i", "enthalpy_over_the_free_reactants_at_298_K_kJ_mol": {"ωB97M-V": 95.3, "PW6B95-D3(BJ)": 85.4, "PBE0-D3(BJ)": 86.9, "r²SCAN-D4": 87.2, "CCSD(T)": 91.7, "range": "9.9 kJ/mol, 11% of their mean size", "signs": "agree"}, "of_which_zero_point_kJ_mol": 4.8, "entropy_at_298_K_J_mol_K": -161.7, "parting": ["Zn–C 2.13 Å, order 0.52", "Si–Cl 2.15 Å, order 0.91"], "forming": ["Zn–Cl 2.58 Å, order 0.28", "Si–C 2.23 Å, order 0.60"], "other_bonds_between_the_two": ["Zn–Si 2.67 Å, order 0.14", "Zn–Cl 2.58 Å, order 0.28"], "charge_on_the_first_reactants_atoms_e": 0.11, "structure_Å": "Zn 0.00 0.00 0.00; C 1.20 -0.30 1.50; H 0.81 0.14 2.43; H 1.35 -1.38 1.67; H 2.18 0.15 1.29; C -2.00 0.25 -0.70; H -2.62 -0.56 -1.10; H -2.49 1.22 -0.86; H -2.05 0.10 0.41; Cl 0.10 -1.52 -2.08; Si -0.74 0.41 -2.54; H -2.10 0.59 -3.10; H 0.07 0.53 -3.78; Cl 0.36 2.00 -1.59"}]}], "rates": {"°C": [100, 200, 300, 400], "log10_rate_constant_cm3_per_molecule_and_s": {"ωB97M-V": [-28.3, -25.3, -23.4, -22.0], "PW6B95-D3(BJ)": [-26.9, -24.2, -22.4, -21.2], "PBE0-D3(BJ)": [-27.1, -24.4, -22.6, -21.3], "r²SCAN-D4": [-27.1, -24.4, -22.6, -21.3], "CCSD(T)": [-27.7, -24.9, -23.0, -21.7], "range": [1.4, 1.1, 1.0, 0.8]}, "ωB97M-V_log10_chance_per_collision": [-18.8, -15.9, -13.9, -12.6], "ωB97M-V_limited_at_300_°C_by": "a saddle", "ωB97M-V_tunnelling_factor_at_the_highest_saddle": [1.0, 1.0, 1.0, 1.0]}, "run_times": ["search over shapes, conformers and spins, with the learned potential OrbMol-v2, 4 runs (5 to 9 atoms): 13 to 19 s each on 4 vCPUs (AMD EPYC, Intel Xeon).", "ωB97X-D3(BJ) relaxations and vibrations, and single points in four functionals, in PySCF, 4 runs (5 to 9 atoms): 65 to 146 s each on 4 vCPUs (AMD EPYC, Intel Xeon).", "search for a reaction's path, with the learned potential OrbMol-v2, 2 runs (14 atoms): 245 to 433 s each on 16 vCPUs (AMD EPYC).", "ωB97X-D3(BJ) saddle search and vibrations, and single points in four functionals, in PySCF (14 atoms): 1,217 s on 8 vCPUs (AMD EPYC).", "CCSD(T) in a triple-zeta basis, and MP2 in that and a quadruple-zeta one, in PySCF (14 atoms): 3,813 s on 16 vCPUs (AMD EPYC).", "CCSD(T) in a triple-zeta basis, and MP2 in that and a quadruple-zeta one, in PySCF, 2 runs (6 to 9 atoms): 156 to 268 s each on 8 vCPUs (AMD EPYC, Intel Xeon).", "CCSD(T) in a triple-zeta basis, and MP2 in that and a quadruple-zeta one, in PySCF, 2 runs (5 to 8 atoms): 63 to 145 s each on 4 vCPUs (AMD EPYC)."]}